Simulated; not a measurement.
{"material": "P6₃/mmc WS₂(0001) on F-43m AlAs(110)", "family": "junctions of semiconductors and insulators", "design": {"substrate": "AlAs", "film": "WS2", "fit": 1}, "method": "One abrupt interface between two stoichiometric slabs in vacuum, at 0 K, with the film strained to the substrate. Indices are on the axes of each space group's standard setting. Each crystal was relaxed beforehand in r²SCAN+rVV10 in VASP. The learned potential PET-MAD ranked its faces and endings, and with D3 chose the arrangement, and but for magnetic metals and some other magnets set the film's thinning and inner displacements and each slab's far face, which DFT holds as they are. r²SCAN+rVV10 in our DFT code (PAW, 480 eV, dipole correction) relaxed up to 6 Å on each side of the interface, and the same atoms of each slab alone, for up to three pairs of endings. The values are those of the pair with the highest work of separation less the cost of its two cuts, which is the potential's less what the bare slabs gain in DFT. Band edges are those of the unstrained bulk crystals in HSE06, plus any spin–orbit shift from r²SCAN in VASP, lined up by the atoms' potentials in each slab's middle, and followed to the interface along any field there.", "check_against_measurements": {"summary": "The valence offsets were compared with published measurements on 103 pairs, whatever face was measured, and the conduction offsets on 40, many of them derived from measured gaps. They were 0.91 and 0.93 eV off (root mean square). Half of the valence offsets were within 0.38 eV, but 19 missed by over 1 eV, and the worst by 3.9 eV. Sorted afterwards, those with a face that is said to be made neutral by a partly filled plane, or with a warning of a field, did no better than predicting no change, and those with a gap of over 6 eV were about 1.2 eV off. The work and the dipole are unchecked. About a fifth of the library was added after this comparison: most of its magnets, ordered alloys and semimetals, every crystal of over 24 atoms, and those with Pr, Nd or a noble gas.", "properties": {"valence offset": {"bar": "missed, with a mean error in a change of 0.92 eV, against a bar of 0.35 and 1.76 for predicting no change", "least_change_taken_as_resolved": "0.95 eV"}, "conduction offset": {"bar": "missed, with a mean error in a change of 0.70 eV, against a bar of 0.35 and 1.42 for predicting no change", "least_change_taken_as_resolved": "0.95 eV"}}}, "known_limit": "Our DFT code often warns that a k-mesh, which is shifted off Γ, lacks the crystal's symmetry. For 107 bulk crystals with that warning, the HSE06 gaps were within 0.1 eV of VASP's. Its effect on the slabs is untested.", "warnings": ["Nothing tests how far the two crystals would react in time, or whether this interface could be grown. Other faces, endings or oxygen contents can give very different values."], "caution": "Some of these results are doubtful; see the notes after them.", "substrate": {"formula": "AlAs", "space_group": "F-43m", "lattice_lengths_A": [5.667, 5.667, 5.667], "face": "(110)", "cells_in_the_ending": 1, "outer_planes_before_relaxing": "AlAs, AlAs at 2.0 Å", "on_the_relaxed_bare_face": "each element's outermost atom lies at a depth of 0.0 Å for As and 0.7 Å for Al", "hse06_gap_eV": 1.98, "r2scan_rvv10_gap_without_spin_orbit_coupling_eV": 1.76, "spin_orbit_coupling_included": true, "bare_ionisation_energy_eV": 5.74, "bare_electron_affinity_eV": 3.76}, "film": {"formula": "WS2", "space_group": "P6_3/mmc", "lattice_lengths_A": [3.167, 3.167, 12.419], "face": "(0001)", "cells_in_the_ending": 1, "outer_planes_before_relaxing": "S, W at 1.6 Å", "on_the_relaxed_bare_face": "each element's outermost atom lies at a depth of 0.0 Å for S and 1.5 Å for W", "note": "The lattice lengths are the unstrained crystal's, and the bare levels the strained film's.", "hse06_gap_eV": 1.5, "r2scan_rvv10_gap_without_spin_orbit_coupling_eV": 1.11, "spin_orbit_coupling_included": true, "bare_ionisation_energy_eV": 5.57, "bare_electron_affinity_eV": 4.07}, "fit": "10 cells of WS₂(0001) on 4 of AlAs(110), with [1-100] along [001], in 90.8 Å² and 192 atoms; the film is strained by +3.3% and +1.2% in the plane and −0.6% along its normal", "values": {"valence_offset_eV": 0.22, "conduction_offset_eV": -0.25, "work_of_separation_J_per_m2": 0.25, "shortest_distance_across_A": 3.47, "interface_dipole_eV": 0.05, "alignment": "straddling (type I), with the lower conduction edge in WS₂ and the higher valence edge in WS₂"}, "standard_errors": {}, "definitions": {"valence_offset_eV": "The film's valence edge less the substrate's.", "conduction_offset_eV": "The film's conduction edge less the substrate's.", "work_of_separation_J_per_m2": "The energy to part the interface into two relaxed slabs, with the film still strained.", "shortest_distance_across_A": "The shortest distance between an atom of the substrate and one of the film.", "interface_dipole_eV": "How far joining raises the film's levels against the substrate's, from where a common vacuum level puts them."}, "search": ["the learned potential PET-MAD, with D3's dispersion, relaxed 32 placings, and has a work of separation of 0.24 J/m² for this one", "AlAs ends, before relaxing and in one cell of its face, in AlAs, AlAs at 2.0 Å", "WS₂ ends, before relaxing and in one cell of its face, in S, W at 1.6 Å"], "other_endings": [], "bonding": "shortest distance across 3.47 Å (S–As, the film's atom first); contacts within 1.17 times their covalent radii and 0.7 Å of both atoms' shortest: none", "structure": {"cell_A": [[0.0, 5.667, 0.0], [-16.029, 0.0, 0.0], [0.0, 0.0, 56.0]], "symbols": "Al As Al As Al As Al As Al As Al As Al As Al As Al As Al As Al As Al As Al As Al As Al As Al As Al As Al As Al As Al As Al As Al As Al As Al As Al As Al As Al As Al As Al As Al As Al As Al As Al As Al As Al As Al As S W S S W S S W S S W S S W S S W S S W S S W S S W S S W S S W S S W S S W S S W S S W S S W S S W S S W S S W S S W S S W S S W S S W S S W S S W S S W S S W S S W S S W S S W S S W S S W S S W S S W S S W S S W S S W S S W S S W S S W S", "substrate_atoms": 72, "positions_from_the_learned_potential_A": [[-12.03, 5.24, 8.18], [-10.02, 4.08, 7.5], [-10.02, 2.85, 9.62], [-12.02, 1.43, 9.73], [-12.02, 5.65, 11.73], [-10.02, 4.22, 11.69], [-10.02, 2.83, 13.72], [-12.02, 1.42, 13.72], [-12.02, 0.0, 15.72], [-10.02, 4.25, 15.72], [-10.02, 2.83, 17.72], [-12.02, 1.42, 17.72], [-12.02, 5.65, 19.7], [-10.02, 4.23, 19.74], [-10.02, 2.85, 21.8], [-12.03, 1.43, 21.71], [-12.03, 5.25, 23.28], [-10.03, 4.07, 23.93], [-8.02, 5.24, 8.18], [-6.01, 4.08, 7.5], [-6.01, 2.85, 9.62], [-8.02, 1.43, 9.73], [-8.01, 5.65, 11.73], [-6.01, 4.22, 11.69], [-6.01, 2.83, 13.72], [-8.01, 1.42, 13.72], [-8.01, 0.0, 15.72], [-6.01, 4.25, 15.72], [-6.01, 2.83, 17.72], [-8.01, 1.42, 17.72], [-8.02, 5.66, 19.71], [-6.02, 4.23, 19.74], [-6.01, 2.85, 21.8], [-8.02, 1.43, 21.71], [-8.03, 5.26, 23.28], [-6.03, 4.08, 23.92], [-4.01, 5.24, 8.18], [-2.01, 4.08, 7.5], [-2.0, 2.85, 9.62], [-4.01, 1.43, 9.73], [-4.01, 5.65, 11.73], [-2.0, 4.22, 11.69], [-2.0, 2.83, 13.72], [-4.01, 1.42, 13.72], [-4.01, 0.0, 15.72], [-2.0, 4.25, 15.72], [-2.0, 2.83, 17.72], [-4.01, 1.42, 17.72], [-4.01, 5.66, 19.71], [-2.01, 4.23, 19.74], [-2.01, 2.85, 21.8], [-4.01, 1.42, 21.72], [-4.02, 5.26, 23.31], [-2.01, 4.08, 23.91], [-0.0, 5.24, 8.18], [-14.03, 4.08, 7.5], [-14.02, 2.85, 9.62], [-0.0, 1.43, 9.73], [-16.03, 5.65, 11.73], [-14.02, 4.22, 11.69], [-14.03, 2.83, 13.72], [0.0, 1.42, 13.72], [0.0, 0.0, 15.72], [-14.03, 4.25, 15.72], [-14.03, 2.83, 17.72], [-16.03, 1.42, 17.72], [-0.0, 5.66, 19.71], [-14.03, 4.23, 19.74], [-14.03, 2.85, 21.8], [-0.01, 1.43, 21.72], [-0.0, 5.26, 23.29], [-14.03, 4.08, 23.92], [-2.18, 0.77, 48.5], [-0.58, 1.72, 46.96], [-2.18, 0.77, 45.42], [-0.58, 1.73, 42.36], [-2.18, 0.78, 40.82], [-0.58, 1.73, 39.27], [-2.18, 0.78, 36.19], [-0.57, 1.72, 34.64], [-2.18, 0.78, 33.1], [-0.57, 5.48, 30.11], [-2.17, 4.53, 28.56], [-0.56, 5.49, 27.02], [-5.38, 0.77, 48.5], [-3.78, 1.72, 46.96], [-5.38, 0.77, 45.42], [-3.78, 1.73, 42.36], [-5.38, 0.78, 40.82], [-3.78, 1.73, 39.27], [-5.38, 0.78, 36.19], [-3.78, 1.72, 34.64], [-5.38, 0.78, 33.1], [-3.78, 5.47, 30.11], [-5.38, 4.53, 28.57], [-3.78, 5.48, 27.02], [-3.78, 3.61, 48.5], [-2.18, 4.55, 46.96], [-3.78, 3.61, 45.42], [-2.18, 4.56, 42.36], [-3.78, 3.61, 40.82], [-2.18, 4.56, 39.27], [-3.78, 3.61, 36.19], [-2.18, 4.56, 34.64], [-3.78, 3.61, 33.1], [-2.17, 2.65, 30.12], [-3.77, 1.69, 28.58], [-2.17, 2.63, 27.04], [-8.59, 0.77, 48.5], [-6.99, 1.72, 46.96], [-8.59, 0.77, 45.42], [-6.99, 1.73, 42.36], [-8.59, 0.78, 40.82], [-6.99, 1.73, 39.27], [-8.59, 0.78, 36.19], [-6.99, 1.72, 34.64], [-8.59, 0.78, 33.1], [-6.98, 5.48, 30.11], [-8.59, 4.54, 28.57], [-6.99, 5.49, 27.03], [-6.99, 3.61, 48.5], [-5.39, 4.55, 46.96], [-6.99, 3.61, 45.42], [-5.38, 4.56, 42.36], [-6.99, 3.61, 40.82], [-5.38, 4.56, 39.27], [-6.99, 3.61, 36.19], [-5.38, 4.56, 34.64], [-6.99, 3.61, 33.1], [-5.38, 2.65, 30.12], [-6.98, 1.7, 28.58], [-5.37, 2.64, 27.03], [-11.8, 0.77, 48.5], [-10.19, 1.72, 46.96], [-11.8, 0.77, 45.42], [-10.19, 1.73, 42.36], [-11.8, 0.78, 40.82], [-10.19, 1.73, 39.27], [-11.8, 0.78, 36.19], [-10.19, 1.72, 34.64], [-11.8, 0.78, 33.1], [-10.19, 5.49, 30.11], [-11.79, 4.54, 28.57], [-10.19, 5.5, 27.03], [-10.19, 3.61, 48.5], [-8.59, 4.55, 46.96], [-10.19, 3.61, 45.42], [-8.59, 4.56, 42.36], [-10.19, 3.61, 40.82], [-8.59, 4.56, 39.27], [-10.19, 3.61, 36.19], [-8.59, 4.56, 34.64], [-10.19, 3.61, 33.1], [-8.58, 2.66, 30.12], [-10.19, 1.71, 28.57], [-8.58, 2.65, 27.02], [-15.0, 0.77, 48.5], [-13.4, 1.72, 46.96], [-15.0, 0.77, 45.42], [-13.4, 1.73, 42.36], [-15.0, 0.78, 40.82], [-13.4, 1.73, 39.27], [-15.0, 0.78, 36.19], [-13.4, 1.72, 34.64], [-15.0, 0.78, 33.1], [-13.39, 5.49, 30.11], [-14.99, 4.53, 28.57], [-13.39, 5.5, 27.03], [-13.4, 3.61, 48.5], [-11.8, 4.55, 46.96], [-13.4, 3.61, 45.42], [-11.8, 4.56, 42.36], [-13.4, 3.61, 40.82], [-11.8, 4.56, 39.27], [-13.4, 3.61, 36.19], [-11.79, 4.56, 34.64], [-13.4, 3.61, 33.1], [-11.79, 2.66, 30.12], [-13.39, 1.71, 28.57], [-11.79, 2.66, 27.02], [-0.58, 3.61, 48.5], [-15.0, 4.55, 46.96], [-0.58, 3.61, 45.42], [-15.0, 4.56, 42.36], [-0.58, 3.61, 40.82], [-15.0, 4.56, 39.27], [-0.57, 3.61, 36.19], [-15.0, 4.56, 34.64], [-0.57, 3.61, 33.1], [-15.0, 2.66, 30.12], [-0.57, 1.7, 28.58], [-15.0, 2.64, 27.03]], "relaxed_positions_A": [[-12.03, 5.24, 8.18], [-10.02, 4.08, 7.5], [-10.02, 2.85, 9.62], [-12.02, 1.43, 9.73], [-12.02, 5.65, 11.73], [-10.02, 4.22, 11.69], [-10.02, 2.83, 13.72], [-12.02, 1.42, 13.72], [-12.02, 0.0, 15.72], [-10.02, 4.25, 15.72], [-10.02, 2.83, 17.72], [-12.02, 1.42, 17.72], [-12.02, 5.66, 19.71], [-10.02, 4.23, 19.74], [-10.02, 2.85, 21.8], [-12.03, 1.43, 21.71], [-12.02, 5.26, 23.28], [-10.02, 4.08, 23.93], [-8.02, 5.24, 8.18], [-6.01, 4.08, 7.5], [-6.01, 2.85, 9.62], [-8.02, 1.43, 9.73], [-8.01, 5.65, 11.73], [-6.01, 4.22, 11.69], [-6.01, 2.83, 13.72], [-8.01, 1.42, 13.72], [-8.01, 0.0, 15.72], [-6.01, 4.25, 15.72], [-6.01, 2.83, 17.72], [-8.01, 1.42, 17.72], [-8.02, 5.66, 19.71], [-6.01, 4.23, 19.74], [-6.01, 2.85, 21.8], [-8.02, 1.43, 21.71], [-8.02, 5.26, 23.28], [-6.02, 4.08, 23.92], [-4.01, 5.24, 8.18], [-2.01, 4.08, 7.5], [-2.0, 2.85, 9.62], [-4.01, 1.43, 9.73], [-4.01, 5.65, 11.73], [-2.0, 4.22, 11.69], [-2.0, 2.83, 13.72], [-4.01, 1.42, 13.72], [-4.01, 0.0, 15.72], [-2.0, 4.25, 15.72], [-2.0, 2.83, 17.72], [-4.01, 1.42, 17.72], [-4.01, 5.66, 19.71], [-2.01, 4.23, 19.74], [-2.01, 2.85, 21.8], [-4.01, 1.43, 21.72], [-4.02, 5.26, 23.29], [-2.01, 4.09, 23.91], [-0.0, 5.24, 8.18], [-14.03, 4.08, 7.5], [-14.02, 2.85, 9.62], [-0.0, 1.43, 9.73], [-16.03, 5.65, 11.73], [-14.02, 4.22, 11.69], [-14.03, 2.83, 13.72], [0.0, 1.42, 13.72], [0.0, 0.0, 15.72], [-14.03, 4.25, 15.72], [-14.03, 2.83, 17.72], [-16.03, 1.42, 17.72], [-0.0, 5.66, 19.71], [-14.03, 4.23, 19.74], [-14.03, 2.85, 21.8], [-0.0, 1.43, 21.72], [-0.0, 5.26, 23.29], [-14.03, 4.08, 23.92], [-2.17, 0.81, 48.69], [-0.57, 1.76, 47.15], [-2.17, 0.81, 45.61], [-0.57, 1.76, 42.55], [-2.17, 0.81, 41.01], [-0.57, 1.76, 39.46], [-2.17, 0.81, 36.37], [-0.57, 1.76, 34.83], [-2.17, 0.81, 33.29], [-0.57, 5.48, 30.14], [-2.17, 4.53, 28.6], [-0.56, 5.5, 27.06], [-5.38, 0.81, 48.69], [-3.78, 1.76, 47.15], [-5.38, 0.81, 45.61], [-3.78, 1.76, 42.55], [-5.38, 0.81, 41.01], [-3.78, 1.76, 39.46], [-5.38, 0.81, 36.37], [-3.77, 1.76, 34.83], [-5.38, 0.81, 33.29], [-3.77, 5.48, 30.14], [-5.38, 4.54, 28.6], [-3.78, 5.49, 27.06], [-3.78, 3.64, 48.69], [-2.17, 4.59, 47.15], [-3.78, 3.64, 45.61], [-2.17, 4.6, 42.55], [-3.78, 3.65, 41.01], [-2.17, 4.6, 39.46], [-3.78, 3.64, 36.37], [-2.17, 4.59, 34.83], [-3.78, 3.64, 33.29], [-2.17, 2.66, 30.15], [-3.77, 1.7, 28.62], [-2.17, 2.64, 27.08], [-8.59, 0.81, 48.69], [-6.98, 1.76, 47.15], [-8.59, 0.81, 45.61], [-6.98, 1.76, 42.55], [-8.59, 0.81, 41.01], [-6.98, 1.76, 39.46], [-8.58, 0.81, 36.37], [-6.98, 1.76, 34.83], [-8.58, 0.81, 33.29], [-6.98, 5.49, 30.14], [-8.59, 4.55, 28.61], [-6.99, 5.5, 27.07], [-6.98, 3.64, 48.69], [-5.38, 4.59, 47.15], [-6.98, 3.64, 45.61], [-5.38, 4.6, 42.55], [-6.98, 3.65, 41.01], [-5.38, 4.6, 39.46], [-6.98, 3.64, 36.37], [-5.38, 4.59, 34.83], [-6.98, 3.64, 33.29], [-5.38, 2.66, 30.15], [-6.98, 1.71, 28.62], [-5.37, 2.65, 27.07], [-11.79, 0.81, 48.69], [-10.19, 1.76, 47.15], [-11.79, 0.81, 45.61], [-10.19, 1.76, 42.55], [-11.79, 0.81, 41.01], [-10.19, 1.76, 39.46], [-11.79, 0.81, 36.37], [-10.19, 1.76, 34.83], [-11.79, 0.81, 33.29], [-10.19, 5.5, 30.15], [-11.79, 4.55, 28.61], [-10.19, 5.51, 27.08], [-10.19, 3.64, 48.69], [-8.59, 4.59, 47.15], [-10.19, 3.64, 45.61], [-8.59, 4.6, 42.55], [-10.19, 3.65, 41.01], [-8.59, 4.6, 39.46], [-10.19, 3.64, 36.37], [-8.58, 4.59, 34.83], [-10.19, 3.64, 33.29], [-8.58, 2.67, 30.15], [-10.19, 1.72, 28.62], [-8.58, 2.66, 27.07], [-15.0, 0.81, 48.69], [-13.4, 1.76, 47.15], [-15.0, 0.81, 45.61], [-13.39, 1.76, 42.55], [-15.0, 0.81, 41.01], [-13.39, 1.76, 39.46], [-15.0, 0.81, 36.37], [-13.39, 1.76, 34.83], [-15.0, 0.81, 33.29], [-13.39, 5.5, 30.15], [-14.99, 4.54, 28.6], [-13.39, 5.51, 27.07], [-13.39, 3.64, 48.69], [-11.79, 4.59, 47.15], [-13.39, 3.64, 45.61], [-11.79, 4.6, 42.55], [-13.39, 3.65, 41.01], [-11.79, 4.6, 39.46], [-13.39, 3.64, 36.37], [-11.79, 4.59, 34.83], [-13.39, 3.64, 33.29], [-11.79, 2.67, 30.15], [-13.39, 1.72, 28.62], [-11.79, 2.66, 27.07], [-0.57, 3.64, 48.69], [-15.0, 4.59, 47.15], [-0.57, 3.64, 45.61], [-15.0, 4.6, 42.55], [-0.57, 3.65, 41.01], [-15.0, 4.6, 39.46], [-0.57, 3.64, 36.37], [-15.0, 4.59, 34.83], [-0.57, 3.64, 33.29], [-15.0, 2.66, 30.15], [-0.57, 1.71, 28.62], [-15.0, 2.65, 27.07]], "largest_force_eV_per_A": 0.017}, "notes_on_the_results": {"warnings": ["The joined cell has rearranged, moving an atom of S in WS₂ by 2.0 Å, and another search could end elsewhere.", "Alone, the slab of WS₂ has rearranged, moving an atom of S by 1.9 Å, much as in the joined cell. Its bare levels are that slab's, and the work is measured against it."]}, "run_times": ["structure search with the learned potential PET-MAD and D3 (192 atoms): 170 s on 16 vCPUs (Intel Xeon).", "r²SCAN+rVV10 potentials and edges of a bulk crystal in our DFT code, 2 runs (2 to 6 atoms): 4 to 7 s each on 16 vCPUs (AMD EPYC).", "HSE06 band edges of a bulk crystal in our DFT code, 2 runs (2 to 6 atoms): 6 to 10 s each on 16 vCPUs (AMD EPYC).", "r²SCAN+rVV10 relaxation of a slab in our DFT code, 3 runs (72 to 192 atoms): 48 to 612 s each on 16 vCPUs (AMD EPYC).", "r²SCAN+rVV10 single point of a slab in our DFT code, 3 runs (72 to 192 atoms): 55 to 590 s each on 16 vCPUs (AMD EPYC)."]}